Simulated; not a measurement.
{"reaction": "MoCl4 + GeH3 → MoCl3 + GeH3Cl", "what": "Abstraction in the gas: GeH3 takes Cl from Mo.", "about": "One reaction of two uncharged molecules in the gas. The first is a precursor for atomic layer or chemical vapour deposition, a fragment of one or the product of its earlier exchanges, and the other a co-reactant, etchant, by-product or radical that it may meet. Such reactions run where doses overlap, and are only analogues of those on a surface. The reaction was listed by rule, so the same pair may react faster in another way, and its molecules may never have been made. Each is taken as a monomer, though some, such as BH3 and many of Al's, dimerise. Formulas show which atoms are joined, and no multiple bonds.", "method": {"program": "PySCF 2.15.1, in Gaussian basis sets with density fitting. Elements beyond Kr have scalar-relativistic core potentials, and lighter ones no relativity.", "search": "The learned potential OrbMol-v2 searched each molecule's shapes, conformers and spins. It sought the path from random guesses with the bonds half made, and by drawing the free molecules together, and followed each saddle down on both sides. Isomers of one complex are taken to interconvert freely.", "structures": "The lowest few forms of each molecule and the lowest path's saddles were relaxed in ωB97X-D3(BJ), in def2-TZVP with def2-SVP on C and H. So were that path's intermediates, and the reactants' complex and the deepest one where the potential binds them by over 34 kJ/mol, in one whole spin. That functional also gave the harmonic vibrations (by finite differences), the dipoles, the Mayer bond orders and the Hirshfeld charges, whose free atoms are spherical, spin-restricted Hartree–Fock ones.", "energies": "Single points on those structures in def2-TZVPD, with no counterpoise correction. ωB97M-V is the main method, and each molecule has the spin that is lowest in it. Open shells are unrestricted, and so is a singlet saddle, pair's complex or molecule with a partly filled d shell, where ωB97X-D3(BJ) finds that lower. Those states were tested for stability only in that functional, from which the others start. The d⁰ molecules of Cr, Ru and Os were tested too, unless a doubt says otherwise, but are taken as open shells only where all four functionals prefer that by 8 kJ/mol or more, since exact exchange favours it. Other singlet molecules are restricted and untested. r²SCAN has no exact exchange, and usually puts barriers too low. Spin–orbit coupling is left out, but for the levels of free O, OH and halogen atoms, which are from separate first-order PBE0 runs in our DFT code.", "CCSD(T)": "On restricted Hartree–Fock orbitals with a frozen core, in def2-TZVPP, plus MP2's change on going to def2-QZVPP. It isn't extrapolated to a complete basis. Transition metals' outer s and p shells, and the d shells of Ga to Br and In to I, are correlated in these valence bases with no counterpoise correction, which overbinds their saddles and complexes (by up to 26 kJ/mol, or 39%, in a few tests in MP2).", "thermal_terms": "Ideal gases at 1 bar, of rigid rotors with unscaled harmonic vibrations, each in one conformer. The entropy of modes under about 100 cm⁻¹ is damped by Grimme's formula. All the methods share these terms.", "rates": "Transition-state theory from the free reactants over each saddle, with Eckart's tunnelling. That is in series with their meeting, as hard spheres 5 Å across, and with the products' parting, by detailed balance with such a meeting (or for a single product, with its falling apart at kT/h). They're forward rates, in the limit of high pressure, with any complex in a steady state. An error of 10 kJ/mol changes one eightfold at 300 °C. The shared entropies' error can be tenfold too, and isn't in the spread."}, "known_errors": ["Against measurements on small molecules, ωB97M-V missed three of our five marks. Its reaction enthalpies are off by 7 kJ/mol on average (8%) in 27 cases with no transition metal, which passed, and by 20 (24%) in 14 with one, which missed. Its 16 rates of abstraction are off threefold on average, which passed. Its 12 other rates are off twentyfold, and their changes between like cases by 106%, which missed. The worst are its only two of transition metals: Ti(NMe2)4 with NH3 is ten million times too slow, for no known reason, and Fe(CO)4 with H2, which changes spin, 20,000 times too fast. Its 20 activation energies are off by 7 kJ/mol (42%), which missed. In that order CCSD(T), which lacks that Ti case, is off by 6%, 16%, elevenfold, eightfold and 21%. Four more cases have no calculated rate. Nearly all the rates are of silanes and germanes, and none is of Mo, W, Ru, Rh or Ir, nor of an exchange between centres, a silylation, an addition to an oxo or a transfer of O.", "In 47 random cases with a rate, most of them small, a separate search from other random starts gave one over ten times higher in 1 (2%), by 300,000 times, and over ten times lower in 2.", "DFT refines only the potential's lowest saddle for a stage, unless that fails. "], "molecules": {"MoCl4": {"spin": "triplet", "other_spins_over_it_kJ_mol": {"singlet, as one determinant that mixes spins (⟨S²⟩ is 1.00 in ωB97M-V), so the pure spin's gap can be twice this": {"ωB97M-V": 33.9, "PW6B95-D3(BJ)": 32.3, "PBE0-D3(BJ)": 35.2, "r²SCAN-D4": 42.2}}, "reacting_bonds": ["Mo–Cl 2.22 Å, order 1.12"], "charges_e": ["Mo +0.61"], "dipole_D": 0.01, "symmetry_number": 12}, "GeH3": {"spin": "doublet", "dipole_D": 0.02, "symmetry_number": 3}, "MoCl3": {"spin": "quartet", "charges_e": ["Mo +0.56"], "dipole_D": 0.0, "symmetry_number": 6}, "GeH3Cl": {"spin": "singlet", "reacting_bonds": ["Ge–Cl 2.15 Å, order 1.01"], "charges_e": ["Ge +0.33"], "dipole_D": 2.04, "symmetry_number": 3}}, "reaction_enthalpy_at_298_K_kJ_mol": {"ωB97M-V": -87.3, "PW6B95-D3(BJ)": -70.0, "PBE0-D3(BJ)": -70.6, "r²SCAN-D4": -50.1, "CCSD(T)": -84.1, "range": "37.2 kJ/mol, 51% of their mean size", "signs": "agree"}, "of_which_zero_point_kJ_mol": 7.9, "reaction_entropy_at_298_K_J_mol_K": 6.9, "ωB97M-V_reaction_free_energy_at_1_bar_kJ_mol": {"100 °C": -90.1, "200 °C": -90.9, "300 °C": -91.8, "400 °C": -92.6}, "paths": [{"whole_spin": "quartet", "tries": 192, "path": "The lowest found. A lower one may exist.", "stages": [{"saddle_between": "the reactants' complex and the products' complex, by descents in DFT", "imaginary_mode_cm-1": "171i", "enthalpy_over_the_free_reactants_at_298_K_kJ_mol": {"ωB97M-V": -30.7, "PW6B95-D3(BJ)": -30.7, "PBE0-D3(BJ)": -27.8, "r²SCAN-D4": -14.1, "CCSD(T)": -25.6, "range": "16.6 kJ/mol, 64% of their mean size", "signs": "agree"}, "of_which_zero_point_kJ_mol": 10.4, "entropy_at_298_K_J_mol_K": -156.0, "parting": ["Mo–Cl 2.34 Å, order 0.81"], "forming": ["Ge–Cl 2.54 Å, order 0.37"], "other_bonds_between_the_two": ["Mo–Ge 2.85 Å, order 0.37"], "charge_on_the_first_reactants_atoms_e": -0.18, "spin_on_them": 2.78, "structure_Å": "Mo 0.00 0.00 0.00; Cl 2.01 -1.02 -0.29; Cl -0.54 -0.61 2.13; Cl -1.06 -0.52 -2.02; Cl -0.27 2.25 0.06; Ge 0.96 0.94 -2.51; H 2.07 1.63 -1.71; H 0.03 1.94 -3.19; H 1.49 -0.17 -3.42"}], "lowest_complexes_found": [{"what": "the products' complex", "enthalpy_over_the_free_reactants_at_298_K_kJ_mol": {"ωB97M-V": -115.5, "PW6B95-D3(BJ)": -99.2, "PBE0-D3(BJ)": -96.6, "r²SCAN-D4": -72.8, "range": "42.7 kJ/mol, 44% of their mean size", "signs": "agree"}, "entropy_at_298_K_J_mol_K": -132.1, "parting": ["Mo–Cl 2.59 Å, order 0.41"], "forming": ["Ge–Cl 2.22 Å, order 0.78"], "charge_on_the_first_reactants_atoms_e": -0.26, "spin_on_them": 2.98}, {"what": "the reactants' complex", "enthalpy_over_the_free_reactants_at_298_K_kJ_mol": {"ωB97M-V": -46.9, "PW6B95-D3(BJ)": -53.4, "PBE0-D3(BJ)": -52.4, "r²SCAN-D4": -43.8, "range": "9.6 kJ/mol, 20% of their mean size", "signs": "agree"}, "entropy_at_298_K_J_mol_K": -149.7, "parting": ["Mo–Cl 2.25 Å, order 1.07"], "forming": ["Ge–Cl 3.15 Å, order 0.05"], "other_bonds_between_the_two": ["Mo–Ge 2.78 Å, order 0.47"], "charge_on_the_first_reactants_atoms_e": -0.12, "spin_on_them": 2.49}]}], "rates": {"°C": [100, 200, 300, 400], "log10_rate_constant_cm3_per_molecule_and_s": {"ωB97M-V": [-10.4, -11.1, -11.5, -11.8], "PW6B95-D3(BJ)": [-10.4, -11.1, -11.5, -11.8], "PBE0-D3(BJ)": [-10.7, -11.4, -11.8, -12.1], "r²SCAN-D4": [-12.6, -12.9, -13.0, -13.1], "CCSD(T)": [-11.0, -11.6, -12.0, -12.2], "range": [2.2, 1.8, 1.5, 1.3]}, "ωB97M-V_log10_chance_per_collision": [-0.8, -1.6, -2.1, -2.4], "ωB97M-V_limited_at_300_°C_by": "a saddle", "ωB97M-V_tunnelling_factor_at_the_highest_saddle": [1.0, 1.0, 1.0, 1.0]}, "doubts": ["Some of these results are doubtful; see the notes after them."], "notes_on_the_results": {"doubts": ["Its highest saddle lies below the free reactants in electronic energy, where transition-state theory overstates the rate. No barrier was sought on the way into the complex before it."]}, "run_times": ["search over shapes, conformers and spins, with the learned potential OrbMol-v2, 4 runs (4 to 5 atoms): 11 to 18 s each on 4 vCPUs (AMD EPYC, Intel Xeon).", "ωB97X-D3(BJ) relaxations and vibrations, and single points in four functionals, in PySCF, 2 runs (4 to 5 atoms): 840 to 1,090 s each on 16 vCPUs (AMD EPYC).", "ωB97X-D3(BJ) relaxations and vibrations, and single points in four functionals, in PySCF, 2 runs (4 to 5 atoms): 32 to 82 s each on 4 vCPUs (AMD EPYC).", "search for a reaction's path, with the learned potential OrbMol-v2, 2 runs (9 atoms): 80 to 144 s each on 16 vCPUs (Intel Xeon).", "ωB97X-D3(BJ) saddle search and vibrations, and single points in four functionals, in PySCF (9 atoms): 3,314 s on 8 vCPUs (Intel Xeon).", "ωB97X-D3(BJ) relaxation of a complex, its vibrations, and single points in four functionals, in PySCF, 2 runs (9 atoms): 1,708 to 1,787 s each on 8 vCPUs (Intel Xeon).", "CCSD(T) in a triple-zeta basis, and MP2 in that and a quadruple-zeta one, in PySCF (9 atoms): 8,364 s on 32 vCPUs (AMD EPYC).", "CCSD(T) in a triple-zeta basis, and MP2 in that and a quadruple-zeta one, in PySCF (5 atoms): 1,144 s on 16 vCPUs (Intel Xeon).", "CCSD(T) in a triple-zeta basis, and MP2 in that and a quadruple-zeta one, in PySCF, 2 runs (4 to 5 atoms): 41 to 65 s each on 4 vCPUs (AMD EPYC).", "CCSD(T) in a triple-zeta basis, and MP2 in that and a quadruple-zeta one, in PySCF (4 atoms): 659 s on 8 vCPUs (AMD EPYC)."]}